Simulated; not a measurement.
{"formula": "Zr3Ni7As4", "space_group": "C2/m", "property": "plasma frequency and Fermi velocity", "method": {"name": "r²SCAN", "program": "The DFT code and BoltzTraP2 26.3.1", "known_error": "In our tests on 28 metals, its plasma frequencies missed the measured ones by 13% in the median and were mostly too high, most of all in the magnets Fe and FeSn, at 1.7 and 2.6 times the measured."}, "notes": ["BoltzTraP2 interpolated the bands from 2240 irreducible k-points. The sums over the Fermi surface are at 300 K, without spin–orbit coupling. The plasma frequency is Drude's, unscreened. All electrons are taken to have one mean free path λ, which isn't calculated. Correlations that make electrons heavier are left out."], "values": {"plasma_frequency_eV": 2.07, "rms_fermi_velocity_1e5_m_per_s": 2.05, "resistivity_times_mean_free_path_1e-16_ohm_m2": 26.4, "lowest_plasma_frequency_eV": 1.6, "highest_plasma_frequency_eV": 2.35, "resistivity_times_mean_free_path_along_best_axis_1e-16_ohm_m2": 21.9, "resistivity_times_mean_free_path_along_worst_axis_1e-16_ohm_m2": 38.2}, "structure": {"cell": {"a": 14.323, "b": 3.806, "c": 8.773, "beta": 125.54}, "sites": [["Zr", "2a", 0, 0, 0], ["Zr", "4i", 0.3229, 0, 0.33], ["Ni", "2c", 0, 0, 0.5], ["Ni", "4i", 0.1589, 0, 0.4262], ["Ni", "4i", 0.3131, 0, 0.9788], ["Ni", "4i", 0.4899, 0, 0.6993], ["As", "4i", 0.1111, 0, 0.8282], ["As", "4i", 0.3398, 0, 0.7372]], "relaxed_in": "r²SCAN", "starting_structure": "a guess, made by putting other elements into another crystal's structure, and relaxing or resizing it with learned potentials"}, "ground_state": {"method": "r²SCAN", "program": "dft", "energy_above_hull_meV_per_atom": 0, "magnetic_order": "none"}, "notes_on_the_results": {"notes": ["The plasma frequency is 2.35 eV along b, 2.18 at 12° from [10−1] and 1.60 at 20° from [101], with a root mean square of 2.07. On their own k-mesh, these sums have 0.54 states per eV and atom at the Fermi level.", "The resistivity times λ is 21.9 × 10⁻¹⁶ Ω m² along b, 24.0 at 15° from c and 38.2 at 15° from the normal to the bc plane, with a harmonic mean of 26.4."]}, "run_times": {"this_property": ["r²SCAN single point with band energies, 9 runs (14 atoms, 240 k-points): from 17 s (bands at 112 k-points) to 39 s (bands at 747 k-points) on 16 vCPUs, summing to 4.2 min.", "BoltzTraP2, band interpolation and Boltzmann transport, 4 runs (14 atoms, 6 bands): from 2 s (112 irreducible k-points) to 19 s (2,240 irreducible k-points) on 4 vCPUs (Intel Xeon), summing to 31 s.", "Together these used 69 vCPU-minutes."]}}